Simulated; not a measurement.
{"material": "I-42d AgGaSe₂(110) on I4/mmm Li₂CN₂(100)", "family": "junctions of semiconductors and insulators", "design": {"substrate": "Li2CN2", "film": "AgGaSe2", "fit": 1}, "method": "One abrupt interface between two stoichiometric slabs in vacuum, at 0 K, with the film strained to the substrate. Indices are on the axes of each space group's standard setting. Each crystal was relaxed beforehand in r²SCAN+rVV10 in VASP. The learned potential PET-MAD ranked its faces and endings, and with D3 chose the arrangement, and but for magnetic metals and some other magnets set the film's thinning and inner displacements and each slab's far face, which DFT holds as they are. r²SCAN+rVV10 in our DFT code (PAW, 480 eV, dipole correction) relaxed up to 6 Å on each side of the interface, and the same atoms of each slab alone, for up to three pairs of endings. The values are those of the pair with the highest work of separation less the cost of its two cuts, which is the potential's less what the bare slabs gain in DFT. Band edges are those of the unstrained bulk crystals in HSE06, plus any spin–orbit shift from r²SCAN in VASP, lined up by the atoms' potentials in each slab's middle, and followed to the interface along any field there.", "check_against_measurements": {"summary": "The valence offsets were compared with published measurements on 103 pairs, whatever face was measured, and the conduction offsets on 40, many of them derived from measured gaps. They were 0.91 and 0.93 eV off (root mean square). Half of the valence offsets were within 0.38 eV, but 19 missed by over 1 eV, and the worst by 3.9 eV. Sorted afterwards, those with a face that is said to be made neutral by a partly filled plane, or with a warning of a field, did no better than predicting no change, and those with a gap of over 6 eV were about 1.2 eV off. The work and the dipole are unchecked. About a fifth of the library was added after this comparison: most of its magnets, ordered alloys and semimetals, every crystal of over 24 atoms, and those with Pr, Nd or a noble gas.", "properties": {"valence offset": {"bar": "missed, with a mean error in a change of 0.92 eV, against a bar of 0.35 and 1.76 for predicting no change", "least_change_taken_as_resolved": "0.95 eV"}, "conduction offset": {"bar": "missed, with a mean error in a change of 0.70 eV, against a bar of 0.35 and 1.42 for predicting no change", "least_change_taken_as_resolved": "0.95 eV"}}}, "known_limit": "Our DFT code often warns that a k-mesh, which is shifted off Γ, lacks the crystal's symmetry. For 107 bulk crystals with that warning, the HSE06 gaps were within 0.1 eV of VASP's. Its effect on the slabs is untested.", "warnings": ["Nothing tests how far the two crystals would react in time, or whether this interface could be grown. Other faces, endings or oxygen contents can give very different values."], "substrate": {"formula": "Li2CN2", "space_group": "I4/mmm", "lattice_lengths_A": [3.635, 3.635, 8.727], "face": "(100)", "cells_in_the_ending": 1, "outer_planes_before_relaxing": "Li₂CN₂, Li₂CN₂ at 1.8 Å", "on_the_relaxed_bare_face": "each element's outermost atom lies at a depth of 0.0 Å for C, 0.0 Å for N and 0.0 Å for Li", "hse06_gap_eV": 4.92, "r2scan_rvv10_gap_without_spin_orbit_coupling_eV": 3.94, "spin_orbit_coupling_included": false, "bare_ionisation_energy_eV": 5.6, "bare_electron_affinity_eV": 0.68}, "film": {"formula": "AgGaSe2", "space_group": "I-42d", "lattice_lengths_A": [5.982, 5.982, 10.955], "face": "(110)", "cells_in_the_ending": 1, "outer_planes_before_relaxing": "AgGaSe₂, AgGaSe₂ at 2.2 Å", "on_the_relaxed_bare_face": "each element's outermost atom lies at a depth of 0.0 Å for Se, 1.1 Å for Ga and 1.1 Å for Ag", "note": "The lattice lengths are the unstrained crystal's, and the bare levels the strained film's.", "hse06_gap_eV": 1.39, "r2scan_rvv10_gap_without_spin_orbit_coupling_eV": 0.83, "spin_orbit_coupling_included": true, "bare_ionisation_energy_eV": 5.96, "bare_electron_affinity_eV": 4.58}, "fit": "2 cells of AgGaSe₂(110) on 3 of Li₂CN₂(100), with [1-10] along [001], in 95.2 Å² and 238 atoms; the film is strained by +3.2% and −0.4% in the plane and −0.9% along its normal", "values": {"valence_offset_eV": 0.73, "conduction_offset_eV": -2.8, "work_of_separation_J_per_m2": 0.35, "shortest_distance_across_A": 2.0, "interface_dipole_eV": 1.09, "alignment": "straddling (type I), with the lower conduction edge in AgGaSe₂ and the higher valence edge in AgGaSe₂"}, "standard_errors": {}, "definitions": {"valence_offset_eV": "The film's valence edge less the substrate's.", "conduction_offset_eV": "The film's conduction edge less the substrate's.", "work_of_separation_J_per_m2": "The energy to part the interface into two relaxed slabs, with the film still strained.", "shortest_distance_across_A": "The shortest distance between an atom of the substrate and one of the film.", "interface_dipole_eV": "How far joining raises the film's levels against the substrate's, from where a common vacuum level puts them."}, "search": ["the learned potential PET-MAD, with D3's dispersion, relaxed 32 placings, and has a work of separation of 0.36 J/m² for this one", "Li₂CN₂ ends, before relaxing and in one cell of its face, in Li₂CN₂, Li₂CN₂ at 1.8 Å", "AgGaSe₂ ends, before relaxing and in one cell of its face, in AgGaSe₂, AgGaSe₂ at 2.2 Å"], "other_endings": [], "bonding": "shortest distance across 2.00 Å (Ga–N, the film's atom first); contacts within 1.17 times their covalent radii and 0.7 Å of both atoms' shortest: Ga–N 1.1 per nm² at 2.00 Å, Se–Li 2.1 per nm² at 2.66–2.72 Å, Ag–Li 1.1 per nm² at 3.04 Å", "structure": {"cell_A": [[0.0, 8.727, 0.0], [-10.906, 0.0, 0.0], [0.0, 0.0, 53.76]], "symbols": "Li Li C N N Li Li C N N Li Li C N N Li Li C N N Li Li C N N Li Li C N N Li Li C N N Li Li C N N Li Li C N N Li Li C N N Li Li C N N Li Li C N N Li Li C N N Li Li C N N Li Li C N N Li Li C N N Li Li C N N Li Li C N N Li Li C N N Li Li C N N Li Li C N N Li Li C N N Li Li C N N Li Li C N N Li Li C N N Li Li C N N Li Li C N N Li Li C N N Li Li C N N Li Li C N N Se Ag Ga Se Se Ag Ga Se Se Ag Ga Se Se Ag Ga Se Se Ag Ga Se Se Ag Ga Se Se Ag Ga Se Se Ag Ga Se Se Ag Ga Se Se Ag Ga Se Se Ag Ga Se Se Ag Ga Se Se Ag Ga Se Se Ag Ga Se Se Ag Ga Se Se Ag Ga Se Se Ag Ga Se Se Ag Ga Se Se Ag Ga Se Se Ag Ga Se Se Ag Ga Se Se Ag Ga Se", "substrate_atoms": 150, "positions_from_the_learned_potential_A": [[-7.27, 2.38, 6.74], [-7.27, 6.35, 6.73], [-5.45, 4.36, 6.73], [-5.45, 3.13, 6.74], [-5.45, 5.58, 6.74], [-5.45, 6.54, 8.51], [-5.45, 2.18, 8.51], [-7.27, 8.72, 8.49], [-7.27, 7.5, 8.49], [-7.27, 1.22, 8.49], [-7.27, 2.19, 10.32], [-7.27, 6.54, 10.32], [-5.45, 4.36, 10.33], [-5.45, 3.14, 10.33], [-5.45, 5.59, 10.34], [-5.45, 6.54, 12.14], [-5.45, 2.18, 12.14], [-7.27, 0.0, 12.14], [-7.27, 7.5, 12.14], [-7.27, 1.23, 12.14], [-7.27, 2.18, 13.96], [-7.27, 6.54, 13.96], [-5.45, 4.36, 13.96], [-5.45, 3.13, 13.96], [-5.45, 5.59, 13.96], [-5.45, 6.54, 15.78], [-5.45, 2.18, 15.78], [-7.27, 0.0, 15.78], [-7.27, 7.5, 15.78], [-7.27, 1.23, 15.78], [-7.27, 2.18, 17.6], [-7.27, 6.54, 17.6], [-5.45, 4.36, 17.6], [-5.45, 3.13, 17.6], [-5.45, 5.59, 17.6], [-5.45, 6.48, 19.48], [-5.47, 2.13, 19.4], [-7.27, 8.67, 19.43], [-7.26, 7.45, 19.51], [-7.28, 1.17, 19.36], [-7.3, 2.08, 21.21], [-7.26, 6.45, 21.35], [-5.5, 4.25, 21.33], [-5.51, 3.03, 21.3], [-5.48, 5.48, 21.35], [-5.2, 6.32, 23.25], [-5.4, 1.67, 23.03], [-7.43, 8.45, 23.22], [-3.55, 7.31, 23.02], [-7.44, 0.82, 22.74], [-3.63, 2.38, 6.74], [-3.63, 6.35, 6.73], [-1.81, 4.36, 6.73], [-1.81, 3.13, 6.74], [-1.81, 5.58, 6.74], [-1.82, 6.54, 8.51], [-1.82, 2.18, 8.51], [-3.63, 8.72, 8.49], [-3.63, 7.5, 8.49], [-3.63, 1.22, 8.49], [-3.63, 2.19, 10.32], [-3.64, 6.54, 10.32], [-1.82, 4.36, 10.33], [-1.81, 3.14, 10.33], [-1.82, 5.59, 10.34], [-1.82, 6.54, 12.14], [-1.82, 2.18, 12.14], [-3.64, 0.0, 12.14], [-3.64, 7.5, 12.14], [-3.64, 1.23, 12.14], [-3.64, 2.18, 13.96], [-3.64, 6.54, 13.96], [-1.82, 4.36, 13.96], [-1.82, 3.13, 13.96], [-1.82, 5.59, 13.96], [-1.82, 6.54, 15.78], [-1.82, 2.18, 15.78], [-3.64, 0.0, 15.78], [-3.64, 7.5, 15.78], [-3.64, 1.23, 15.78], [-3.64, 2.18, 17.6], [-3.64, 6.54, 17.6], [-1.82, 4.36, 17.6], [-1.82, 3.13, 17.6], [-1.82, 5.59, 17.6], [-1.81, 6.54, 19.44], [-1.83, 2.1, 19.36], [-3.66, 8.68, 19.39], [-3.65, 7.45, 19.44], [-3.67, 1.18, 19.33], [-3.65, 2.14, 21.14], [-3.62, 6.45, 21.24], [-1.81, 4.3, 21.17], [-1.83, 3.08, 21.14], [-1.79, 5.53, 21.21], [-1.81, 6.41, 23.12], [-1.81, 1.87, 22.8], [-3.54, 8.52, 22.86], [-0.04, 7.36, 23.1], [-3.54, 1.01, 22.69], [-10.9, 2.38, 6.74], [-10.9, 6.35, 6.73], [-9.08, 4.36, 6.73], [-9.08, 3.13, 6.74], [-9.08, 5.58, 6.74], [-9.09, 6.54, 8.51], [-9.09, 2.18, 8.51], [-10.9, 8.72, 8.49], [-10.9, 7.5, 8.49], [-10.9, 1.22, 8.49], [-10.9, 2.19, 10.32], [-0.0, 6.54, 10.32], [-9.09, 4.36, 10.33], [-9.09, 3.14, 10.33], [-9.09, 5.59, 10.34], [-9.09, 6.54, 12.14], [-9.09, 2.18, 12.14], [0.0, 0.0, 12.14], [0.0, 7.5, 12.14], [0.0, 1.23, 12.14], [0.0, 2.18, 13.96], [0.0, 6.54, 13.96], [-9.09, 4.36, 13.96], [-9.09, 3.13, 13.96], [-9.09, 5.59, 13.96], [-9.09, 6.54, 15.78], [-9.09, 2.18, 15.78], [0.0, 0.0, 15.78], [0.0, 7.5, 15.78], [0.0, 1.23, 15.78], [0.0, 2.18, 17.6], [0.0, 6.54, 17.6], [-9.09, 4.36, 17.6], [-9.09, 3.13, 17.6], [-9.09, 5.59, 17.6], [-9.08, 6.5, 19.47], [-9.08, 2.14, 19.39], [-10.88, 8.69, 19.39], [-10.88, 7.47, 19.45], [-10.89, 1.19, 19.32], [-0.01, 2.18, 21.09], [-10.9, 6.48, 21.28], [-9.06, 4.31, 21.3], [-9.07, 3.09, 21.25], [-9.06, 5.54, 21.36], [-9.25, 6.35, 23.33], [-9.21, 1.89, 22.97], [-0.04, 8.57, 22.85], [-7.39, 7.29, 23.72], [-0.05, 1.04, 22.63], [-10.82, 5.43, 47.03], [-0.83, 3.26, 45.97], [-6.34, 2.86, 45.97], [-10.84, 0.66, 46.39], [-8.25, 2.93, 44.54], [-4.38, 0.87, 44.6], [-4.05, 5.2, 44.42], [-2.81, 3.1, 44.26], [-0.0, 0.96, 42.43], [-6.78, 3.01, 42.32], [-1.38, 2.96, 42.32], [-0.04, 5.01, 42.2], [-2.76, 2.82, 40.35], [-4.06, 5.15, 40.22], [-4.09, 0.79, 40.22], [-8.21, 3.12, 40.1], [-0.03, 5.3, 38.25], [-1.33, 2.97, 38.13], [-6.82, 2.97, 38.13], [-0.03, 0.64, 38.0], [-8.21, 2.82, 36.16], [-4.06, 0.78, 36.03], [-4.09, 5.15, 36.03], [-2.76, 3.12, 35.91], [-0.03, 0.94, 34.06], [-6.79, 2.97, 33.94], [-1.36, 2.97, 33.94], [-0.03, 5.0, 33.81], [-2.76, 2.82, 31.97], [-4.06, 5.15, 31.84], [-4.09, 0.79, 31.84], [-8.21, 3.12, 31.72], [-0.01, 5.29, 29.83], [-1.32, 2.96, 29.75], [-6.82, 3.05, 29.76], [-0.05, 0.61, 29.67], [-8.32, 2.87, 27.88], [-4.2, 0.62, 27.8], [-4.07, 5.2, 27.58], [-2.86, 3.05, 27.57], [-10.71, 1.03, 25.77], [-0.69, 7.21, 25.83], [-0.89, 3.08, 26.3], [-0.15, 4.77, 24.91], [-5.37, 1.07, 47.03], [-6.29, 7.63, 45.97], [-0.89, 7.22, 45.97], [-5.39, 5.02, 46.39], [-2.8, 7.29, 44.54], [-9.84, 5.23, 44.6], [-9.5, 0.83, 44.42], [-8.26, 7.46, 44.26], [-5.45, 5.32, 42.43], [-1.32, 7.37, 42.32], [-6.83, 7.33, 42.32], [-5.5, 0.65, 42.2], [-8.21, 7.18, 40.35], [-9.51, 0.78, 40.22], [-9.54, 5.15, 40.22], [-2.76, 7.48, 40.1], [-5.48, 0.94, 38.25], [-6.79, 7.34, 38.13], [-1.36, 7.33, 38.13], [-5.48, 5.0, 38.0], [-2.76, 7.18, 36.16], [-9.51, 5.15, 36.03], [-9.54, 0.79, 36.03], [-8.21, 7.48, 35.91], [-5.48, 5.3, 34.06], [-1.33, 7.34, 33.94], [-6.82, 7.33, 33.94], [-5.48, 0.64, 33.81], [-8.21, 7.18, 31.97], [-9.51, 0.78, 31.84], [-9.54, 5.15, 31.84], [-2.76, 7.48, 31.72], [-5.58, 0.94, 29.94], [-6.87, 7.31, 29.66], [-1.39, 7.3, 29.74], [-5.44, 5.05, 29.59], [-2.65, 7.17, 27.68], [-9.91, 5.08, 27.33], [-9.47, 0.71, 27.78], [-8.31, 7.32, 27.43], [-5.52, 5.24, 25.64], [-6.39, 2.72, 26.17], [-6.7, 7.43, 25.59], [-5.27, 0.56, 25.46]], "relaxed_positions_A": [[-7.27, 2.38, 6.74], [-7.27, 6.35, 6.73], [-5.45, 4.36, 6.73], [-5.45, 3.13, 6.74], [-5.45, 5.58, 6.74], [-5.45, 6.54, 8.51], [-5.45, 2.18, 8.51], [-7.27, 8.72, 8.49], [-7.27, 7.5, 8.49], [-7.27, 1.22, 8.49], [-7.27, 2.19, 10.32], [-7.27, 6.54, 10.32], [-5.45, 4.36, 10.33], [-5.45, 3.14, 10.33], [-5.45, 5.59, 10.34], [-5.45, 6.54, 12.14], [-5.45, 2.18, 12.14], [-7.27, 0.0, 12.14], [-7.27, 7.5, 12.14], [-7.27, 1.23, 12.14], [-7.27, 2.18, 13.96], [-7.27, 6.54, 13.96], [-5.45, 4.36, 13.96], [-5.45, 3.13, 13.96], [-5.45, 5.59, 13.96], [-5.45, 6.54, 15.78], [-5.45, 2.18, 15.78], [-7.27, 0.0, 15.78], [-7.27, 7.5, 15.78], [-7.27, 1.23, 15.78], [-7.27, 2.18, 17.6], [-7.27, 6.54, 17.6], [-5.45, 4.36, 17.6], [-5.45, 3.13, 17.6], [-5.45, 5.59, 17.6], [-5.46, 6.47, 19.47], [-5.47, 2.13, 19.39], [-7.27, 8.66, 19.44], [-7.26, 7.44, 19.52], [-7.28, 1.16, 19.36], [-7.3, 2.08, 21.19], [-7.26, 6.43, 21.33], [-5.5, 4.25, 21.34], [-5.51, 3.02, 21.31], [-5.48, 5.48, 21.36], [-5.2, 6.31, 23.24], [-5.41, 1.67, 23.0], [-7.43, 8.44, 23.22], [-3.55, 7.3, 23.03], [-7.43, 0.82, 22.73], [-3.63, 2.38, 6.74], [-3.63, 6.35, 6.73], [-1.81, 4.36, 6.73], [-1.81, 3.13, 6.74], [-1.81, 5.58, 6.74], [-1.82, 6.54, 8.51], [-1.82, 2.18, 8.51], [-3.63, 8.72, 8.49], [-3.63, 7.5, 8.49], [-3.63, 1.22, 8.49], [-3.63, 2.19, 10.32], [-3.64, 6.54, 10.32], [-1.82, 4.36, 10.33], [-1.81, 3.14, 10.33], [-1.82, 5.59, 10.34], [-1.82, 6.54, 12.14], [-1.82, 2.18, 12.14], [-3.64, 0.0, 12.14], [-3.64, 7.5, 12.14], [-3.64, 1.23, 12.14], [-3.64, 2.18, 13.96], [-3.64, 6.54, 13.96], [-1.82, 4.36, 13.96], [-1.82, 3.13, 13.96], [-1.82, 5.59, 13.96], [-1.82, 6.54, 15.78], [-1.82, 2.18, 15.78], [-3.64, 0.0, 15.78], [-3.64, 7.5, 15.78], [-3.64, 1.23, 15.78], [-3.64, 2.18, 17.6], [-3.64, 6.54, 17.6], [-1.82, 4.36, 17.6], [-1.82, 3.13, 17.6], [-1.82, 5.59, 17.6], [-1.81, 6.53, 19.43], [-1.83, 2.09, 19.35], [-3.66, 8.67, 19.39], [-3.65, 7.45, 19.45], [-3.67, 1.17, 19.33], [-3.66, 2.14, 21.13], [-3.61, 6.45, 21.23], [-1.81, 4.3, 21.17], [-1.84, 3.08, 21.14], [-1.78, 5.53, 21.21], [-1.8, 6.41, 23.09], [-1.82, 1.87, 22.77], [-3.54, 8.52, 22.86], [-0.03, 7.37, 23.11], [-3.55, 1.01, 22.7], [-10.9, 2.38, 6.74], [-10.9, 6.35, 6.73], [-9.08, 4.36, 6.73], [-9.08, 3.13, 6.74], [-9.08, 5.58, 6.74], [-9.09, 6.54, 8.51], [-9.09, 2.18, 8.51], [-10.9, 8.72, 8.49], [-10.9, 7.5, 8.49], [-10.9, 1.22, 8.49], [-10.9, 2.19, 10.32], [-0.0, 6.54, 10.32], [-9.09, 4.36, 10.33], [-9.09, 3.14, 10.33], [-9.09, 5.59, 10.34], [-9.09, 6.54, 12.14], [-9.09, 2.18, 12.14], [0.0, 0.0, 12.14], [0.0, 7.5, 12.14], [0.0, 1.23, 12.14], [0.0, 2.18, 13.96], [0.0, 6.54, 13.96], [-9.09, 4.36, 13.96], [-9.09, 3.13, 13.96], [-9.09, 5.59, 13.96], [-9.09, 6.54, 15.78], [-9.09, 2.18, 15.78], [0.0, 0.0, 15.78], [0.0, 7.5, 15.78], [0.0, 1.23, 15.78], [0.0, 2.18, 17.6], [0.0, 6.54, 17.6], [-9.09, 4.36, 17.6], [-9.09, 3.13, 17.6], [-9.09, 5.59, 17.6], [-9.08, 6.49, 19.47], [-9.08, 2.13, 19.37], [-10.88, 8.69, 19.39], [-10.88, 7.46, 19.46], [-10.89, 1.19, 19.32], [-0.01, 2.19, 21.07], [-10.9, 6.48, 21.26], [-9.06, 4.31, 21.31], [-9.07, 3.08, 21.25], [-9.06, 5.54, 21.36], [-9.23, 6.36, 23.28], [-9.21, 1.87, 22.94], [-0.05, 8.57, 22.85], [-7.39, 7.29, 23.73], [-0.05, 1.04, 22.62], [-10.83, 5.43, 47.04], [-0.84, 3.26, 45.98], [-6.35, 2.86, 45.97], [-10.85, 0.66, 46.4], [-8.26, 2.93, 44.55], [-4.39, 0.87, 44.61], [-4.05, 5.2, 44.43], [-2.81, 3.1, 44.27], [-0.01, 0.96, 42.44], [-6.78, 3.01, 42.33], [-1.38, 2.96, 42.33], [-0.05, 5.01, 42.21], [-2.76, 2.82, 40.35], [-4.06, 5.15, 40.23], [-4.1, 0.79, 40.23], [-8.22, 3.12, 40.11], [-0.03, 5.3, 38.26], [-1.34, 2.97, 38.14], [-6.82, 2.97, 38.14], [-0.04, 0.64, 38.01], [-8.21, 2.82, 36.16], [-4.06, 0.78, 36.04], [-4.1, 5.15, 36.04], [-2.76, 3.12, 35.92], [-0.03, 0.94, 34.07], [-6.79, 2.97, 33.95], [-1.37, 2.97, 33.95], [-0.04, 5.0, 33.82], [-2.76, 2.82, 31.97], [-4.06, 5.15, 31.85], [-4.1, 0.79, 31.85], [-8.22, 3.12, 31.73], [-0.01, 5.29, 29.84], [-1.32, 2.97, 29.75], [-6.82, 3.04, 29.76], [-0.06, 0.61, 29.68], [-8.33, 2.86, 27.89], [-4.18, 0.6, 27.8], [-4.07, 5.19, 27.58], [-2.85, 3.05, 27.57], [-10.72, 1.02, 25.76], [-0.7, 7.22, 25.81], [-0.9, 3.06, 26.26], [-0.12, 4.78, 24.93], [-5.37, 1.07, 47.04], [-6.29, 7.63, 45.98], [-0.89, 7.23, 45.97], [-5.4, 5.02, 46.4], [-2.81, 7.29, 44.55], [-9.84, 5.23, 44.61], [-9.5, 0.83, 44.43], [-8.26, 7.46, 44.27], [-5.46, 5.33, 42.44], [-1.33, 7.37, 42.33], [-6.84, 7.33, 42.33], [-5.5, 0.65, 42.21], [-8.21, 7.18, 40.35], [-9.52, 0.78, 40.23], [-9.55, 5.15, 40.23], [-2.76, 7.48, 40.11], [-5.49, 0.94, 38.26], [-6.79, 7.34, 38.14], [-1.37, 7.33, 38.14], [-5.49, 5.0, 38.01], [-2.76, 7.18, 36.16], [-9.52, 5.15, 36.04], [-9.55, 0.79, 36.04], [-8.22, 7.48, 35.92], [-5.49, 5.3, 34.07], [-1.34, 7.34, 33.95], [-6.82, 7.33, 33.95], [-5.49, 0.64, 33.82], [-8.21, 7.18, 31.97], [-9.52, 0.78, 31.85], [-9.55, 5.15, 31.85], [-2.76, 7.48, 31.73], [-5.57, 0.94, 29.94], [-6.86, 7.31, 29.67], [-1.38, 7.3, 29.75], [-5.44, 5.04, 29.6], [-2.65, 7.16, 27.69], [-9.91, 5.12, 27.32], [-9.48, 0.7, 27.77], [-8.3, 7.33, 27.45], [-5.52, 5.24, 25.65], [-6.39, 2.74, 26.16], [-6.7, 7.43, 25.59], [-5.27, 0.57, 25.48]], "largest_force_eV_per_A": 0.076}, "run_times": ["structure search with the learned potential PET-MAD and D3 (238 atoms): 654 s on 16 vCPUs (Intel Xeon).", "r²SCAN+rVV10 potentials and edges of a bulk crystal in our DFT code, 2 runs (5 to 8 atoms): 3 to 7 s each on 16 vCPUs (AMD EPYC, Intel Xeon).", "HSE06 band edges of a bulk crystal in our DFT code, 2 runs (5 to 8 atoms): 5 to 15 s each on 16 vCPUs (AMD EPYC).", "r²SCAN+rVV10 relaxation of a slab in our DFT code, 3 runs (88 to 238 atoms): 65 to 414 s each on 16 vCPUs (AMD EPYC, Intel Xeon).", "r²SCAN+rVV10 single point of a slab in our DFT code, 3 runs (88 to 238 atoms): 77 to 381 s each on 16 vCPUs (AMD EPYC, Intel Xeon)."]}